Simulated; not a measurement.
{"material": "I-42m Cu₂ZnGeSe₄(001) on P6₃/mmc MoSe₂(0001)", "family": "junctions of semiconductors and insulators", "design": {"substrate": "MoSe2", "film": "Cu2ZnGeSe4", "fit": 1}, "method": "One abrupt interface between two stoichiometric slabs in vacuum, at 0 K, with the film strained to the substrate. Indices are on the axes of each space group's standard setting. Each crystal was relaxed beforehand in r²SCAN+rVV10 in VASP. The learned potential PET-MAD ranked its faces and endings, and with D3 chose the arrangement, and but for magnetic metals and some other magnets set the film's thinning and inner displacements and each slab's far face, which DFT holds as they are. r²SCAN+rVV10 in our DFT code (PAW, 480 eV, dipole correction) relaxed up to 6 Å on each side of the interface, and the same atoms of each slab alone, for up to three pairs of endings. The values are those of the pair with the highest work of separation less the cost of its two cuts, which is the potential's less what the bare slabs gain in DFT. Band edges are those of the unstrained bulk crystals in HSE06, plus any spin–orbit shift from r²SCAN in VASP, lined up by the atoms' potentials in each slab's middle, and followed to the interface along any field there.", "check_against_measurements": {"summary": "The valence offsets were compared with published measurements on 103 pairs, whatever face was measured, and the conduction offsets on 40, many of them derived from measured gaps. They were 0.91 and 0.93 eV off (root mean square). Half of the valence offsets were within 0.38 eV, but 19 missed by over 1 eV, and the worst by 3.9 eV. Sorted afterwards, those with a face that is said to be made neutral by a partly filled plane, or with a warning of a field, did no better than predicting no change, and those with a gap of over 6 eV were about 1.2 eV off. The work and the dipole are unchecked. About a fifth of the library was added after this comparison: most of its magnets, ordered alloys and semimetals, every crystal of over 24 atoms, and those with Pr, Nd or a noble gas.", "properties": {"valence offset": {"bar": "missed, with a mean error in a change of 0.92 eV, against a bar of 0.35 and 1.76 for predicting no change", "least_change_taken_as_resolved": "0.95 eV"}, "conduction offset": {"bar": "missed, with a mean error in a change of 0.70 eV, against a bar of 0.35 and 1.42 for predicting no change", "least_change_taken_as_resolved": "0.95 eV"}}}, "warnings": ["Nothing tests how far the two crystals would react in time, or whether this interface could be grown. Other faces, endings or oxygen contents can give very different values."], "caution": "Some of these results are doubtful; see the notes after them.", "substrate": {"formula": "MoSe2", "space_group": "P6_3/mmc", "lattice_lengths_A": [3.31, 3.31, 13.126], "face": "(0001)", "cells_in_the_ending": 1, "outer_planes_before_relaxing": "Se, Mo at 1.7 Å", "on_the_relaxed_bare_face": "each element's outermost atom lies at a depth of 0.0 Å for Se and 1.7 Å for Mo", "hse06_gap_eV": 1.4, "r2scan_rvv10_gap_without_spin_orbit_coupling_eV": 1.0, "spin_orbit_coupling_included": true, "bare_ionisation_energy_eV": 5.4, "bare_electron_affinity_eV": 4.0}, "film": {"formula": "Cu2ZnGeSe4", "space_group": "I-42m", "lattice_lengths_A": [5.562, 5.562, 11.136], "face": "(001)", "cells_in_the_ending": 1, "outer_planes_before_relaxing": "Cu, Se₂ at 1.3 Å, ZnGe at 2.8 Å (the cut goes through a plane of Cu₂, and leaves it partly filled, with Cu)", "on_the_relaxed_bare_face": "each element's outermost atom lies at a depth of 0.0 Å for Cu, 0.1 Å for Se, 1.6 Å for Zn and 1.6 Å for Ge", "note": "The lattice lengths are the unstrained crystal's, and the bare levels the strained film's.", "hse06_gap_eV": 0.8, "r2scan_rvv10_gap_without_spin_orbit_coupling_eV": 0.11, "spin_orbit_coupling_included": true, "bare_ionisation_energy_eV": 5.22, "bare_electron_affinity_eV": 4.42}, "fit": "3 cells of Cu₂ZnGeSe₄(001) on 10 of MoSe₂(0001), with [010] along [1-100], in 94.9 Å² and 216 atoms; the film is strained by +3.1% and −0.8% in the plane and −1.4% along its normal", "values": {"valence_offset_eV": 0.53, "conduction_offset_eV": -0.08, "work_of_separation_J_per_m2": 0.36, "shortest_distance_across_A": 2.49, "interface_dipole_eV": 0.35, "alignment": "between types I and II, as the two conduction edges are nearly level"}, "standard_errors": {}, "definitions": {"valence_offset_eV": "The film's valence edge less the substrate's.", "conduction_offset_eV": "The film's conduction edge less the substrate's.", "work_of_separation_J_per_m2": "The energy to part the interface into two relaxed slabs, with the film still strained.", "shortest_distance_across_A": "The shortest distance between an atom of the substrate and one of the film.", "interface_dipole_eV": "How far joining raises the film's levels against the substrate's, from where a common vacuum level puts them."}, "search": ["the learned potential PET-MAD, with D3's dispersion, relaxed 32 placings, and has a work of separation of 0.42 J/m² for this one", "MoSe₂ ends, before relaxing and in one cell of its face, in Se, Mo at 1.7 Å", "Cu₂ZnGeSe₄ ends, before relaxing and in one cell of its face, in Cu, Se₂ at 1.3 Å, ZnGe at 2.8 Å (the cut goes through a plane of Cu₂, and leaves it partly filled, with Cu)"], "other_endings": [], "bonding": "shortest distance across 2.49 Å (Cu–Se, the film's atom first); contacts within 1.17 times their covalent radii and 0.7 Å of both atoms' shortest: Cu–Se 2.1 per nm² at 2.49–2.50 Å", "structure": {"cell_A": [[0.0, 5.733, 0.0], [-16.55, 0.0, 0.0], [0.0, 0.0, 60.48]], "symbols": "Se Mo Se Se Mo Se Se Mo Se Se Mo Se Se Mo Se Se Mo Se Se Mo Se Se Mo Se Se Mo Se Se Mo Se Se Mo Se Se Mo Se Se Mo Se Se Mo Se Se Mo Se Se Mo Se Se Mo Se Se Mo Se Se Mo Se Se Mo Se Se Mo Se Se Mo Se Se Mo Se Se Mo Se Se Mo Se Se Mo Se Se Mo Se Se Mo Se Se Mo Se Se Mo Se Se Mo Se Se Mo Se Se Mo Se Se Mo Se Se Mo Se Se Mo Se Se Mo Se Se Mo Se Se Mo Se Se Mo Se Cu Se Se Zn Ge Se Se Cu Cu Se Se Zn Ge Se Se Cu Cu Se Se Zn Ge Se Se Cu Cu Se Se Zn Ge Se Se Cu Cu Se Se Zn Ge Se Se Cu Cu Se Se Zn Ge Se Se Cu Cu Se Se Zn Ge Se Se Cu Cu Se Se Zn Ge Se Se Cu Cu Se Se Zn Ge Se Se Cu Cu Se Se Zn Ge Se Se Cu Cu Se Se Zn Ge Se Se Cu Cu Se Se Zn Ge Se Se Cu", "substrate_atoms": 120, "positions_from_the_learned_potential_A": [[-11.58, 0.96, 7.36], [-13.24, 1.91, 9.01], [-11.58, 0.95, 10.66], [-13.24, 1.91, 13.95], [-11.58, 0.96, 15.61], [-13.24, 1.91, 17.27], [-11.58, 0.96, 20.51], [-13.24, 1.91, 22.17], [-11.58, 0.96, 23.83], [-13.25, 1.93, 27.11], [-11.59, 0.98, 28.76], [-13.24, 1.93, 30.41], [-13.24, 3.82, 7.36], [-14.89, 4.78, 9.01], [-13.24, 3.82, 10.66], [-14.89, 4.78, 13.95], [-13.24, 3.82, 15.61], [-14.89, 4.78, 17.27], [-13.24, 3.82, 20.51], [-14.89, 4.78, 22.17], [-13.24, 3.82, 23.83], [-14.9, 4.8, 27.12], [-13.23, 3.84, 28.76], [-14.88, 4.79, 30.42], [-8.27, 0.96, 7.36], [-9.93, 1.91, 9.01], [-8.27, 0.95, 10.66], [-9.93, 1.91, 13.95], [-8.27, 0.96, 15.61], [-9.93, 1.91, 17.27], [-8.27, 0.96, 20.51], [-9.93, 1.91, 22.17], [-8.27, 0.96, 23.83], [-9.94, 1.95, 27.11], [-8.28, 1.01, 28.76], [-9.94, 1.97, 30.4], [-9.93, 3.82, 7.36], [-11.58, 4.78, 9.01], [-9.93, 3.82, 10.66], [-11.58, 4.78, 13.95], [-9.93, 3.82, 15.61], [-11.58, 4.78, 17.27], [-9.93, 3.82, 20.51], [-11.58, 4.78, 22.17], [-9.93, 3.82, 23.83], [-11.6, 4.81, 27.1], [-9.95, 3.86, 28.76], [-11.59, 4.81, 30.42], [-4.96, 0.96, 7.36], [-6.62, 1.91, 9.01], [-4.96, 0.95, 10.66], [-6.62, 1.91, 13.95], [-4.96, 0.96, 15.61], [-6.62, 1.91, 17.27], [-4.96, 0.96, 20.51], [-6.62, 1.91, 22.17], [-4.96, 0.96, 23.83], [-6.62, 1.95, 27.12], [-4.97, 0.98, 28.77], [-6.62, 1.93, 30.42], [-6.62, 3.82, 7.36], [-8.27, 4.78, 9.01], [-6.62, 3.82, 10.66], [-8.27, 4.78, 13.95], [-6.62, 3.82, 15.61], [-8.27, 4.78, 17.27], [-6.62, 3.82, 20.51], [-8.27, 4.78, 22.17], [-6.62, 3.82, 23.83], [-8.27, 4.81, 27.12], [-6.62, 3.85, 28.78], [-8.3, 4.83, 30.42], [-1.65, 0.96, 7.36], [-3.31, 1.91, 9.01], [-1.65, 0.95, 10.66], [-3.31, 1.91, 13.95], [-1.66, 0.96, 15.61], [-3.31, 1.91, 17.27], [-1.66, 0.96, 20.51], [-3.31, 1.91, 22.17], [-1.66, 0.96, 23.83], [-3.32, 1.94, 27.12], [-1.66, 0.99, 28.77], [-3.32, 1.94, 30.42], [-3.31, 3.82, 7.36], [-4.96, 4.78, 9.01], [-3.31, 3.82, 10.66], [-4.96, 4.78, 13.95], [-3.31, 3.82, 15.61], [-4.96, 4.78, 17.27], [-3.31, 3.82, 20.51], [-4.96, 4.78, 22.17], [-3.31, 3.82, 23.83], [-4.97, 4.8, 27.12], [-3.31, 3.85, 28.77], [-4.96, 4.8, 30.44], [-14.89, 0.96, 7.36], [-16.55, 1.91, 9.01], [-14.89, 0.95, 10.66], [0.0, 1.91, 13.95], [-14.89, 0.96, 15.61], [0.0, 1.91, 17.27], [-14.89, 0.96, 20.51], [0.0, 1.91, 22.17], [-14.89, 0.96, 23.83], [-0.01, 1.94, 27.12], [-14.9, 0.98, 28.77], [-0.01, 1.94, 30.42], [-16.55, 3.82, 7.36], [-1.65, 4.78, 9.01], [-16.55, 3.82, 10.66], [-1.66, 4.78, 13.95], [0.0, 3.82, 15.61], [-1.66, 4.78, 17.27], [0.0, 3.82, 20.51], [-1.66, 4.78, 22.17], [0.0, 3.82, 23.83], [-1.66, 4.81, 27.12], [-0.02, 3.85, 28.77], [-1.67, 4.83, 30.43], [-6.07, 1.96, 53.12], [-7.54, 0.31, 52.99], [-10.1, 3.61, 52.99], [-8.83, 1.95, 51.6], [-6.07, 4.82, 51.53], [-7.42, 3.41, 50.11], [-10.23, 0.5, 50.11], [-8.82, 4.82, 48.78], [-6.06, 1.95, 48.8], [-10.18, 3.35, 47.47], [-7.46, 0.55, 47.47], [-6.06, 4.82, 46.04], [-8.82, 1.95, 46.05], [-10.18, 0.55, 44.62], [-7.47, 3.35, 44.62], [-6.06, 1.95, 43.29], [-8.82, 4.82, 43.31], [-7.42, 0.49, 41.98], [-10.22, 3.42, 41.98], [-8.82, 1.95, 40.55], [-6.06, 4.82, 40.55], [-7.42, 3.42, 39.13], [-10.22, 0.48, 39.13], [-8.83, 4.82, 37.79], [-6.06, 1.96, 37.79], [-10.17, 3.36, 36.47], [-7.47, 0.54, 36.49], [-11.58, 4.82, 35.01], [-8.82, 1.94, 35.06], [-10.25, 0.64, 33.62], [-7.35, 3.2, 33.65], [-8.73, 4.84, 32.83], [-0.55, 1.96, 53.12], [-2.03, 0.31, 52.99], [-4.58, 3.61, 52.99], [-3.31, 1.95, 51.6], [-0.55, 4.82, 51.53], [-1.9, 3.41, 50.11], [-4.71, 0.5, 50.11], [-3.31, 4.82, 48.78], [-0.54, 1.95, 48.8], [-4.66, 3.35, 47.47], [-1.95, 0.55, 47.47], [-0.55, 4.82, 46.04], [-3.3, 1.95, 46.05], [-4.66, 0.55, 44.62], [-1.95, 3.35, 44.62], [-0.55, 1.95, 43.29], [-3.3, 4.82, 43.31], [-1.9, 0.49, 41.98], [-4.7, 3.42, 41.98], [-3.31, 1.95, 40.55], [-0.55, 4.82, 40.55], [-1.9, 3.42, 39.13], [-4.71, 0.48, 39.13], [-3.3, 4.82, 37.79], [-0.55, 1.95, 37.79], [-4.65, 3.37, 36.48], [-1.95, 0.54, 36.48], [-6.07, 4.83, 35.01], [-3.3, 1.95, 35.07], [-4.78, 0.72, 33.62], [-1.83, 3.19, 33.62], [-3.32, 4.81, 33.13], [-11.58, 1.96, 53.12], [-13.06, 0.31, 52.99], [-15.61, 3.61, 52.99], [-14.34, 1.95, 51.6], [-11.58, 4.82, 51.53], [-12.93, 3.41, 50.11], [-15.75, 0.5, 50.11], [-14.34, 4.82, 48.78], [-11.58, 1.95, 48.8], [-15.7, 3.35, 47.47], [-12.98, 0.55, 47.47], [-11.58, 4.82, 46.04], [-14.34, 1.95, 46.05], [-15.69, 0.55, 44.62], [-12.98, 3.35, 44.62], [-11.58, 1.95, 43.29], [-14.34, 4.82, 43.31], [-12.94, 0.49, 41.98], [-15.74, 3.42, 41.98], [-14.34, 1.95, 40.55], [-11.58, 4.82, 40.55], [-12.93, 3.42, 39.13], [-15.74, 0.48, 39.13], [-14.33, 4.83, 37.78], [-11.57, 1.96, 37.8], [-15.68, 3.36, 36.49], [-12.98, 0.55, 36.48], [-0.53, 4.81, 35.02], [-14.32, 1.97, 35.06], [-15.8, 0.71, 33.65], [-12.91, 3.27, 33.61], [-14.44, 4.79, 32.83]], "relaxed_positions_A": [[-11.58, 0.96, 7.36], [-13.24, 1.91, 9.01], [-11.58, 0.95, 10.66], [-13.24, 1.91, 13.95], [-11.58, 0.96, 15.61], [-13.24, 1.91, 17.27], [-11.58, 0.96, 20.51], [-13.24, 1.91, 22.17], [-11.58, 0.96, 23.83], [-13.25, 1.93, 27.08], [-11.59, 0.98, 28.73], [-13.24, 1.92, 30.39], [-13.24, 3.82, 7.36], [-14.89, 4.78, 9.01], [-13.24, 3.82, 10.66], [-14.89, 4.78, 13.95], [-13.24, 3.82, 15.61], [-14.89, 4.78, 17.27], [-13.24, 3.82, 20.51], [-14.89, 4.78, 22.17], [-13.24, 3.82, 23.83], [-14.9, 4.79, 27.09], [-13.23, 3.83, 28.74], [-14.88, 4.79, 30.4], [-8.27, 0.96, 7.36], [-9.93, 1.91, 9.01], [-8.27, 0.95, 10.66], [-9.93, 1.91, 13.95], [-8.27, 0.96, 15.61], [-9.93, 1.91, 17.27], [-8.27, 0.96, 20.51], [-9.93, 1.91, 22.17], [-8.27, 0.96, 23.83], [-9.93, 1.94, 27.07], [-8.28, 1.0, 28.74], [-9.94, 1.96, 30.38], [-9.93, 3.82, 7.36], [-11.58, 4.78, 9.01], [-9.93, 3.82, 10.66], [-11.58, 4.78, 13.95], [-9.93, 3.82, 15.61], [-11.58, 4.78, 17.27], [-9.93, 3.82, 20.51], [-11.58, 4.78, 22.17], [-9.93, 3.82, 23.83], [-11.59, 4.8, 27.08], [-9.94, 3.86, 28.73], [-11.59, 4.8, 30.4], [-4.96, 0.96, 7.36], [-6.62, 1.91, 9.01], [-4.96, 0.95, 10.66], [-6.62, 1.91, 13.95], [-4.96, 0.96, 15.61], [-6.62, 1.91, 17.27], [-4.96, 0.96, 20.51], [-6.62, 1.91, 22.17], [-4.96, 0.96, 23.83], [-6.61, 1.94, 27.08], [-4.97, 0.98, 28.75], [-6.62, 1.93, 30.4], [-6.62, 3.82, 7.36], [-8.27, 4.78, 9.01], [-6.62, 3.82, 10.66], [-8.27, 4.78, 13.95], [-6.62, 3.82, 15.61], [-8.27, 4.78, 17.27], [-6.62, 3.82, 20.51], [-8.27, 4.78, 22.17], [-6.62, 3.82, 23.83], [-8.27, 4.81, 27.09], [-6.62, 3.84, 28.75], [-8.29, 4.82, 30.4], [-1.65, 0.96, 7.36], [-3.31, 1.91, 9.01], [-1.65, 0.95, 10.66], [-3.31, 1.91, 13.95], [-1.66, 0.96, 15.61], [-3.31, 1.91, 17.27], [-1.66, 0.96, 20.51], [-3.31, 1.91, 22.17], [-1.66, 0.96, 23.83], [-3.31, 1.94, 27.09], [-1.65, 0.98, 28.74], [-3.31, 1.93, 30.4], [-3.31, 3.82, 7.36], [-4.96, 4.78, 9.01], [-3.31, 3.82, 10.66], [-4.96, 4.78, 13.95], [-3.31, 3.82, 15.61], [-4.96, 4.78, 17.27], [-3.31, 3.82, 20.51], [-4.96, 4.78, 22.17], [-3.31, 3.82, 23.83], [-4.97, 4.8, 27.1], [-3.31, 3.84, 28.75], [-4.96, 4.79, 30.41], [-14.89, 0.96, 7.36], [-16.55, 1.91, 9.01], [-14.89, 0.95, 10.66], [0.0, 1.91, 13.95], [-14.89, 0.96, 15.61], [0.0, 1.91, 17.27], [-14.89, 0.96, 20.51], [0.0, 1.91, 22.17], [-14.89, 0.96, 23.83], [-0.0, 1.94, 27.08], [-14.9, 0.98, 28.74], [-0.01, 1.94, 30.4], [-16.55, 3.82, 7.36], [-1.65, 4.78, 9.01], [-16.55, 3.82, 10.66], [-1.66, 4.78, 13.95], [0.0, 3.82, 15.61], [-1.66, 4.78, 17.27], [0.0, 3.82, 20.51], [-1.66, 4.78, 22.17], [0.0, 3.82, 23.83], [-1.66, 4.8, 27.09], [-0.0, 3.84, 28.74], [-1.66, 4.82, 30.4], [-6.06, 1.96, 53.1], [-7.54, 0.31, 52.98], [-10.09, 3.61, 52.98], [-8.82, 1.96, 51.58], [-6.06, 4.82, 51.52], [-7.41, 3.41, 50.09], [-10.23, 0.5, 50.09], [-8.82, 4.82, 48.76], [-6.06, 1.96, 48.78], [-10.17, 3.36, 47.45], [-7.46, 0.55, 47.46], [-6.06, 4.82, 46.02], [-8.82, 1.96, 46.03], [-10.17, 0.56, 44.6], [-7.46, 3.36, 44.6], [-6.06, 1.96, 43.27], [-8.82, 4.83, 43.29], [-7.42, 0.49, 41.96], [-10.22, 3.42, 41.96], [-8.82, 1.96, 40.53], [-6.06, 4.82, 40.54], [-7.41, 3.42, 39.11], [-10.22, 0.49, 39.11], [-8.82, 4.82, 37.78], [-6.06, 1.96, 37.8], [-10.18, 3.36, 36.47], [-7.47, 0.55, 36.49], [-11.57, 4.83, 35.01], [-8.82, 1.95, 35.07], [-10.25, 0.66, 33.6], [-7.34, 3.2, 33.64], [-8.72, 4.85, 32.86], [-0.54, 1.96, 53.1], [-2.02, 0.31, 52.98], [-4.58, 3.61, 52.98], [-3.31, 1.96, 51.58], [-0.55, 4.82, 51.52], [-1.9, 3.41, 50.09], [-4.71, 0.5, 50.09], [-3.3, 4.82, 48.76], [-0.54, 1.96, 48.78], [-4.66, 3.36, 47.45], [-1.94, 0.55, 47.46], [-0.54, 4.82, 46.02], [-3.3, 1.96, 46.03], [-4.66, 0.56, 44.6], [-1.95, 3.36, 44.6], [-0.54, 1.96, 43.27], [-3.3, 4.83, 43.29], [-1.9, 0.49, 41.96], [-4.7, 3.42, 41.96], [-3.3, 1.96, 40.53], [-0.54, 4.82, 40.54], [-1.9, 3.42, 39.11], [-4.7, 0.49, 39.11], [-3.3, 4.83, 37.79], [-0.54, 1.95, 37.79], [-4.65, 3.37, 36.48], [-1.95, 0.54, 36.48], [-6.07, 4.83, 35.02], [-3.3, 1.96, 35.07], [-4.79, 0.73, 33.61], [-1.83, 3.18, 33.6], [-3.3, 4.83, 33.22], [-11.58, 1.96, 53.1], [-13.06, 0.31, 52.98], [-15.61, 3.61, 52.98], [-14.34, 1.96, 51.58], [-11.58, 4.82, 51.52], [-12.93, 3.41, 50.09], [-15.74, 0.5, 50.09], [-14.33, 4.82, 48.76], [-11.57, 1.96, 48.78], [-15.69, 3.36, 47.45], [-12.98, 0.55, 47.46], [-11.58, 4.82, 46.02], [-14.33, 1.96, 46.03], [-15.69, 0.56, 44.6], [-12.98, 3.36, 44.6], [-11.58, 1.96, 43.27], [-14.33, 4.83, 43.29], [-12.93, 0.49, 41.96], [-15.73, 3.42, 41.96], [-14.34, 1.96, 40.53], [-11.58, 4.82, 40.54], [-12.93, 3.42, 39.11], [-15.74, 0.49, 39.11], [-14.33, 4.83, 37.78], [-11.58, 1.96, 37.8], [-15.68, 3.37, 36.48], [-12.97, 0.56, 36.47], [-0.53, 4.82, 35.01], [-14.32, 1.97, 35.06], [-15.8, 0.72, 33.63], [-12.89, 3.26, 33.6], [-14.43, 4.79, 32.86]], "largest_force_eV_per_A": 0.036}, "notes_on_the_results": {"known_limit": "Our DFT code often warns that a k-mesh, which is shifted off Γ, lacks the crystal's symmetry. For 107 bulk crystals with that warning, the HSE06 gaps were within 0.1 eV of VASP's. Its effect on the slabs is untested. ", "warnings": ["Cu₂ZnGeSe₄'s bare levels, and so the dipole, are those of its partly filled plane, and may be far from a real surface's. So may the line-up, where the crystals hardly bond."]}, "run_times": ["structure search with the learned potential PET-MAD and D3 (216 atoms): 197 s on 16 vCPUs (Intel Xeon).", "r²SCAN+rVV10 potentials and edges of a bulk crystal in our DFT code, 2 runs (6 to 8 atoms): 5 to 9 s each on 16 vCPUs (AMD EPYC, Intel Xeon).", "HSE06 band edges of a bulk crystal in our DFT code, 2 runs (6 to 8 atoms): 9 to 12 s each on 16 vCPUs (AMD EPYC).", "r²SCAN+rVV10 relaxation of a slab in our DFT code (216 atoms): 373 s on 60 vCPUs (Intel Xeon).", "r²SCAN+rVV10 single point of a slab in our DFT code (216 atoms): 189 s on 60 vCPUs (Intel Xeon).", "r²SCAN+rVV10 relaxation of a slab in our DFT code, 2 runs (96 to 120 atoms): 262 to 303 s each on 16 vCPUs (AMD EPYC).", "r²SCAN+rVV10 single point of a slab in our DFT code, 2 runs (96 to 120 atoms): 145 to 308 s each on 16 vCPUs (AMD EPYC)."]}